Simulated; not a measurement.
{"formula": "Ca2GeP2", "space_group": "P2_1/c", "property": "Bader charges", "method": {"name": "r²SCAN, with Bader's analysis of the density", "program": "our DFT code", "known_error": "In our tests on over 100 crystals, our DFT code's and VASP's mean charges of an element differed by 0.01 e in the median, and by about 0.3 e at most, in perchlorates, where our DFT code's match a calculation with all the electrons."}, "notes": ["Sites are numbered by element in the order of the structure's list, and are given only where an element's atoms differ by 0.05 e or more.", "A Bader charge is not an oxidation state: in a salt it's usually smaller, and in an alloy it also counts how the atoms share the space.", "Our own script averages the atoms' charges, and gives any maximum of the density on a bond between two like atoms of a non-metal or metalloid to those atoms."], "values": {"mean_charges_e": {"Ca": 1.44, "Ge": 0.04, "P": -1.46}, "charges_of_unlike_sites_e": {"Ca1": 1.47, "Ca2": 1.41, "P1": -1.48, "P2": -1.43}, "mean_basin_volumes_Å3": {"Ca": 14.1, "Ge": 20.0, "P": 32.7}}, "structure": {"cell": {"a": 7.909, "b": 8.631, "c": 6.909, "beta": 105.41}, "sites": [["Ca", "4e", 0.0033, 0.1327, 0.2544], ["Ca", "4e", 0.4636, 0.6641, 0.0975], ["Ge", "4e", 0.3517, 0.0461, 0.9842], ["P", "4e", 0.2237, 0.6113, 0.6703], ["P", "4e", 0.2432, 0.1148, 0.6565]], "relaxed_in": "r²SCAN", "starting_structure": "a guess, made by putting other elements into another crystal's structure, and relaxing or resizing it with learned potentials"}, "ground_state": {"method": "r²SCAN", "program": "our DFT code", "energy_above_hull_meV_per_atom": 60, "magnetic_order": "none"}, "notes_on_the_results": {"notes": ["The remaining notes are on the crystal's structure and ground state.", "At its size, the gap in r²SCAN is typically 20 to 40% too narrow, by our tests, and can be under half the real one."]}, "run_times": {"this_property": ["Our DFT code, r²SCAN single point with Bader charges (20 atoms, 90 k-points): 15 s on 16 vCPUs (AMD EPYC)."]}}